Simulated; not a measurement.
{"formula": "MnFe3Te4", "space_group": "Cm", "property": "altermagnetism and spin splitting", "method": {"name": "r²SCAN", "program": "dft", "known_error": "Its classing of a given order agreed with a second analysis for all 137 antiferromagnets in our tests, so it is as sure as the calculated order and structure."}, "notes": ["These values belong to the calculated collinear order, which may well not be the real one, and another order would have others.", "In the calculated order, spins are parallel out to 2.82 Å, and opposed in all of the Fe1–Mn pairs at 3.03 Å and in all of the Fe2–Mn pairs at 3.12 Å. An element's sites are numbered as they come in the structure. The real crystal's pattern can be another.", "The values leave out spin–orbit coupling.", "The remaining notes are on the crystal's structure and ground state.", "r²SCAN's large moments can open a gap in a chalcogenide or pnictide of Fe, Co or Ni that is really a metal, as FeSe is, though a real gap may also be over twice as wide.", "r²SCAN can choose the wrong magnetic order, or give one to a crystal that really has none."], "caution": "The crystal's structure or ground state is in some doubt; see the notes after the results.", "values": {"is_altermagnet": false, "largest_spin_moment_within_a_sphere_μB": 3.88}, "structure": {"cell": {"a": 8.335, "b": 8.451, "c": 6.155, "beta": 91.94}, "sites": [["Mn", "2a", 0, 0, 0], ["Fe", "2a", 0.0187, 0, 0.5086], ["Fe", "4b", 0.2696, 0.2561, 0.0052], ["Te", "2a", 0.2694, 0, 0.2554], ["Te", "2a", 0.7511, 0, 0.2734], ["Te", "4b", 0.0135, 0.2598, 0.742]], "relaxed_in": "r²SCAN", "starting_structure": "a guess, made by putting other elements into a known structure and scaling its cell"}, "ground_state": {"method": "r²SCAN", "program": "dft", "energy_above_hull_meV_per_atom": 102, "magnetic_order": "antiferromagnetic", "kind_of_order_is_decided_in_this_method": false}, "notes_on_the_results": {"notes": ["It isn't an altermagnet, since a translation takes one spin's atoms to the other's, which makes the two spins' bands the same at every k-point. None of the orders that were searched is one.", "The remaining notes are on the crystal's structure and ground state.", "The crystal's relaxation began in space group P-43m with 8 atoms in the primitive cell, and didn't keep that symmetry.", "The magnetic order is undecided, since the states that were compared may fill their orbitals differently."]}}